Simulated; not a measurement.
{"series": "Defects between the sites in rock-salt MgO, at the charge +1", "what_changes": "the guest", "about": "These values are gathered from the members' own records, and the series may have further members that aren't given here. A pair of members is compared in the methods that have both. The methods disagree on it if two put it in opposite orders, each by more than any stated margin, and it's otherwise too close to tell if one is within that margin. Signs are counted likewise. A percentage is null where the mean size is within the margin. Agreement between methods doesn't show that they're right.", "quantities": [{"quantity": "the relaxation volume with the Fermi level tied to the conduction band's edge, in Å³", "methods_and_checks": ["Plane-wave PAW DFT, from supercells' stresses, with each method on its own lattice. Against measurements, and as a share of their mean size, HSE06 missed the volumes of 12 dopants in Si, Ge, GaAs and diamond by 20% on average, the pressure shifts of 16 levels in Si, Ge, GaAs and InP by 19%, and the traceless dipoles of 6 defects in Si and diamond by 26%, with every clear sign right. Most of those levels' shifts are largely the band's own. No other host was checked, and so no oxide or nitride."], "members": [{"member": "an interstitial H", "HSE06": 15.1, "DD-r²SCAN": 14.8, "r²SCAN": 14.7}, {"member": "an interstitial O", "HSE06": 23.8, "DD-r²SCAN": 23.5, "r²SCAN": 23.4}], "agreement": {"margin": 0.7, "all methods": {"on_each_member's_sign": {"agree": 2, "disagree": 0}, "on_each_pair's_order": {"agree": 1, "disagree": 0}}, "DD-r²SCAN against HSE06": {"on_each_member's_sign": {"agree": 2, "disagree": 0}, "on_each_pair's_order": {"agree": 1, "disagree": 0}, "mean_difference": -0.3, "mean_absolute_difference_as_percent_of_the_mean_size": 1.5, "mean_absolute_difference_in_changes_between_members_as_percent_of_their_mean_size": 0.0}, "r²SCAN against HSE06": {"on_each_member's_sign": {"agree": 2, "disagree": 0}, "on_each_pair's_order": {"agree": 1, "disagree": 0}, "mean_difference": -0.4, "mean_absolute_difference_as_percent_of_the_mean_size": 2.1, "mean_absolute_difference_in_changes_between_members_as_percent_of_their_mean_size": 0.0}}}]}